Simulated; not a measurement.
{"film": "amorphous InGaZnO₄ (cooled at 3 K/ps)", "defect": "one added F", "series": "Added F atoms in amorphous InGaZnO₄ (cooled at 3 K/ps), from site to site", "method": "Plane-wave PAW DFT in our DFT code, at the one k-point (¼, ¼, ¼) and at the film's own fixed lattice. r²SCAN found the structures, with the middle of a smooth cutoff at 330 eV in the searches and then at 540 eV. HSE06, DD-PBE0 and HISS are single points at those structures, at 510 eV. DD-PBE0 has 1/ε∞ = 0.275 of exact exchange, by the film's calculated ε∞, and HISS is a double range-separated hybrid. An even number of electrons was relaxed without spin, and then tested for a lower magnetic state in r²SCAN, but not in the hybrids. \"HSE06, relaxed\" is no single point, but has each structure converged again in HSE06. At each charge DFT relaxed starting structures about the site. Where a first round of those gave a form of the wanted sort, with an even number of electrons, a learned potential proposed more. The lowest form of that sort was taken, which needn't be the lowest in the cell. Where hops were searched, it then settled, step by step, into any lower minimum that it reaches with its charge kept, either over less than 0.2 eV or, if that minimum is no hop away, by a way no higher than its lowest hop. The film wasn't annealed about it. Only the ion F⁻ was searched, between the film's atoms or in the place of an O that it pushes out. The first starts lay within about 3.5 Å of the chosen O, and were followed wherever they relaxed to. A hop moves the defect by over 1.5 Å, or changes which anions are bonded to each other. It keeps its charge all the way, and in r²SCAN has a barrier back of at least 0.15 eV. Ways on which the charge leaves for a band weren't aimed at, and don't count. A move of under 2.5 Å counts only if the ion both loses a metal and gains one. Changing places with an O was hardly searched. A hop may only cross the void that it's in, and leaving that can take several times as much, so the lowest doesn't show how mobile it is. A hop's barrier is r²SCAN's highest saddle over the start, with no zero-point energy or correction for images. Where it has several, those within 0.1 eV of that one were tested too, and some lower ones, as where its prefactor is large. Its rate adds the waiting time over any of them that lengthens the wait by a quarter or more in some method. An untested one may still be the slowest. A rate is along that one way, and counts no time in any minimum but the start. A hop's end may fall further. A single hop may be undone, so these aren't the activation energies of diffusion. Climbing-image nudged elastic bands (NEBs) ran towards the likeliest neighbouring minima. A saddle was sought at each hump, and any that converged was relaxed down both sides, until saddles, or NEBs with no hump, joined the two ends, or a few rounds had run. The lowest hops found are given, with each sort of end in turn. Rates are from harmonic transition-state theory with quantum modes and no thermal expansion, times Skodje and Truhlar's tunnelling factor for a parabolic barrier. A prefactor is one saddle's rate divided by exp(−barrier/kT), so it includes the zero-point energy, which the barrier leaves out. Every method's rate has r²SCAN's prefactor, in which any other mode within 15 cm⁻¹ of zero counts as 15. The modes are the whole cell's, at the lower cutoff. Structures and charges are r²SCAN's. A way that was still unjoined after a few rounds of NEBs was dropped, unless those put it under every joined hop, in which case more were run. In, Ga and Zn count as bonded to O, F or N within 2.65, 2.35 and 2.5 Å, and to Cl within 0.35 more. Two anions are bonded within 2.1 Å, or 2.3 with Cl. A metal's count of O leaves out an added O₂. Its bond to O is broken or made if it passes that length by 0.15 Å on both sides.", "film's_making": "The film is modelled by 8 cubic, periodic and stoichiometric cells of 168 atoms, with no surface and no hydrogen of their own. A learned potential cooled each from a melt, at 3 K/ps from 1,900 to 700 K, at no pressure. r²SCAN relaxed the cells to zero pressure, though a cube keeps a shear stress of about 1 GPa, and aged them: it put a vacancy (neutral, and +2) or a proton at each O, or a hydride beside each metal atom, relaxed, undid that and relaxed again, and kept any form that was over 0.04 eV lower with no O–O or metal–metal bond. A wider search can still find lower ones. A sputtered or ALD film isn't made so, and its structure may differ.", "known_errors": "At 14 sites of seven such defects in two compositions, r²SCAN's search was repeated with about twice the starts and paths. Two, of F and Cl in an O's place, found lower starts and hadn't ended. Of the others' 14 lowest barriers, eight stayed within 0.05 eV, and six fell, by 3 to 23%, so a lower hop is often missed. Converged again in cells four times as large, in r²SCAN at the lower cutoff, 13 barriers moved by 0.06 eV (root mean square; 4% of their mean), and one of them by about 20%. Another, which moves 26 atoms, didn't converge there. At the same structures, 94 r²SCAN barriers, none of them O₂'s, differed in VASP by 0.05 eV (root mean square; 4% of their mean), and the oxide ion's by 9%. Against the RPA at the same structures, 131 barriers of F, Cl, N₂ and the oxide ion differed by 8% in r²SCAN, 4% in HSE06, 5% in DD-PBE0 and 14% in HISS (root mean squares, over their mean of 1.3 eV). These defects' prefactors weren't tested, and nor was the harmonic approximation.", "lab_check": "We know of no measured barrier or rate that is surely this defect's, so these values are unchecked.", "cell": {"atoms": "In24 Ga24 Zn24 O96", "side_Å": 12.86, "film's_density_g/cm³": 5.88}, "site": "cell 1, site 100, an O that was chosen at random, apart from its cell's others", "charges": [{"charge": "−1", "start": {"it_is": "a fluoride ion", "its_anions": [{"atom": "F", "its_metals_(and_how_many_O_each_has)": "Ga at 2.00 Å (5 O), Ga at 2.05 Å (4 O)", "Bader_charge_e": -0.81}]}, "search": "21 relaxations at neighbouring places, 26 NEBs and 28 saddles, some of which may be the same", "hops": [{"hop": "F moves to another place", "its_move_Å": 3.37, "its_metals": {"kept": "none", "lost": "Ga2", "gained": "Ga2"}, "saddles_on_the_way": 1, "film's_change": {"furthest_move": "F by 3.37 Å", "move_over_0.5_Å": "1 F, 8 O and 3 Ga", "bonds_broken": "1 In–O and 1 Ga–O", "bonds_made": "3 In–O, 1 Ga–O and 1 Zn–O"}, "saddle": {"its_unstable_mode_moves_most": "F", "its_anions": [{"atom": "F", "its_metals_(and_how_many_O_each_has)": "Ga at 1.96 Å (5 O), Ga at 2.08 Å (4 O), Zn at 2.40 Å (4 O)", "Bader_charge_e": -0.81}], "atoms_within_3.5_Å_of_the_moving_F_xyz": "F 0.00 0.00 0.00; Ga 0.25 -0.95 -1.70; Ga -2.00 0.55 -0.21; Zn 0.24 0.97 2.18; O -1.38 0.25 -1.98; Ga 1.48 -1.50 1.29; O 0.01 -0.94 2.30; O -1.54 1.37 1.38; O 1.86 -1.60 -0.53; O 1.53 0.42 -2.22; O -0.71 -2.71 -1.14; Ga 1.05 2.16 -2.26; O -3.30 -0.77 -0.27; O 1.88 2.09 2.00", "imaginary_wavenumber_cm⁻¹": 61}, "end": {"it_is": "a fluoride ion", "its_anions": [{"atom": "F", "its_metals_(and_how_many_O_each_has)": "Ga at 1.87 Å (4 O), Ga at 1.99 Å (4 O)", "Bader_charge_e": -0.79}]}, "end_over_the_start_eV": {"r²SCAN": 0.01, "HSE06": 0.07, "DD-PBE0": 0.08, "HISS": 0.12, "HSE06, relaxed": 0.06}, "barrier_eV": {"r²SCAN": 0.7, "HSE06": 0.77, "DD-PBE0": 0.79, "HISS": 0.91, "HSE06, relaxed": 0.76}, "barrier's_range_across_methods": {"eV": 0.2, "percent_of_their_mean": 26}, "repeats": [{"method": "Exact exchange with RPA correlation in our DFT code, on r²SCAN's orbitals, with a screening cutoff of 200 eV and at the same k-point and structures. The program warns of so coarse a mesh, but in one InGaZnO₄ cell a 2×2×2 one moved a level and two barriers of vacancies or H by under 0.01 eV (about 1% of a barrier).", "barrier_eV": 0.72}], "zero-point_change_eV": -0.04, "rates": {"100 °C": {"prefactor_THz": 310.0, "log10_of_the_rate_per_second": {"r²SCAN": 5.0, "HSE06": 4.0, "DD-PBE0": 3.8, "HISS": 2.3, "HSE06, relaxed": 4.3}, "range_in_decades": 2.7}, "250 °C": {"prefactor_THz": 280.0, "log10_of_the_rate_per_second": {"r²SCAN": 7.7, "HSE06": 7.0, "DD-PBE0": 6.8, "HISS": 5.7, "HSE06, relaxed": 7.1}, "range_in_decades": 1.9}, "400 °C": {"prefactor_THz": 270.0, "log10_of_the_rate_per_second": {"r²SCAN": 9.2, "HSE06": 8.6, "DD-PBE0": 8.5, "HISS": 7.7, "HSE06, relaxed": 8.8}, "range_in_decades": 1.5}}}, {"hop": "F moves to another place", "its_move_Å": 4.32, "its_metals": {"kept": "none", "lost": "Ga2", "gained": "InGaZn"}, "saddles_on_the_way": 2, "film's_change": {"furthest_move": "F by 4.32 Å", "move_over_0.5_Å": "1 F, 8 O, 2 Zn, 3 In and 2 Ga", "bonds_broken": "3 In–O, 1 Ga–O and 3 Zn–O", "bonds_made": "4 In–O, 1 Ga–O and 2 Zn–O"}, "saddle": {"its_unstable_mode_moves_most": "F", "its_anions": [{"atom": "F", "its_metals_(and_how_many_O_each_has)": "Zn at 1.92 Å (3 O), In at 2.16 Å (5 O)", "Bader_charge_e": -0.8}], "atoms_within_3.5_Å_of_the_moving_F_xyz": "F 0.00 0.00 0.00; Zn -0.38 1.13 1.51; In 0.45 -0.16 -2.11; O 2.24 0.16 -1.08; O -1.03 -0.47 2.41; O -1.39 -1.42 -1.81; In 2.53 0.06 1.13; O -2.78 0.00 0.16; O 1.42 2.05 1.60; Ga -2.53 0.38 -1.69; O 1.06 -2.48 -1.92; Ga 0.11 -1.85 2.74; O -1.24 0.97 -2.92; O -1.42 -2.99 0.47; Ga -0.57 -3.07 -1.22; O -1.73 2.60 1.32; Ga -2.82 -1.75 0.81; O 1.69 -0.92 2.84", "imaginary_wavenumber_cm⁻¹": 73}, "end": {"it_is": "a fluoride ion", "its_anions": [{"atom": "F", "its_metals_(and_how_many_O_each_has)": "Zn at 1.99 Å (3 O), Ga at 2.19 Å (5 O), In at 2.23 Å (5 O)", "Bader_charge_e": -0.8}]}, "end_over_the_start_eV": {"r²SCAN": 0.01, "HSE06": -0.01, "DD-PBE0": -0.03, "HISS": -0.05, "HSE06, relaxed": -0.02}, "barrier_eV": {"r²SCAN": 0.9, "HSE06": 0.94, "DD-PBE0": 0.95, "HISS": 1.0, "HSE06, relaxed": 0.93}, "barrier's_range_across_methods": {"eV": 0.1, "percent_of_their_mean": 11}, "zero-point_change_eV": -0.02, "other_saddles_that_slow_it": [{"over_r²SCAN's_highest_eV": {"r²SCAN": -0.01, "HSE06": -0.02, "DD-PBE0": -0.02, "HISS": -0.04}, "imaginary_wavenumber_cm⁻¹": 47, "zero-point_change_eV": -0.01, "prefactor_THz": {"100 °C": 5.2, "250 °C": 5.2, "400 °C": 5.3}}], "rates": {"100 °C": {"prefactor_THz": 9.7, "log10_of_the_rate_per_second": {"r²SCAN": 0.5, "HSE06": 0.0, "DD-PBE0": -0.1, "HISS": -0.7, "HSE06, relaxed": 0.1}, "range_in_decades": 1.2}, "250 °C": {"prefactor_THz": 9.5, "log10_of_the_rate_per_second": {"r²SCAN": 3.9, "HSE06": 3.6, "DD-PBE0": 3.5, "HISS": 3.1, "HSE06, relaxed": 3.7}, "range_in_decades": 0.8}, "400 °C": {"prefactor_THz": 9.4, "log10_of_the_rate_per_second": {"r²SCAN": 5.9, "HSE06": 5.6, "DD-PBE0": 5.5, "HISS": 5.2, "HSE06, relaxed": 5.6}, "range_in_decades": 0.6}}, "notes": ["Its rates count the other saddle given too, while the barrier and the prefactor beside them are those of r²SCAN's highest alone. A height over it is from single points at both saddles, as the search left them, with spin tested only at a narrow gap. Relaxed HSE06 takes HSE06's.", "Much of the cell rearranges on the way, so its barrier and prefactor may depend strongly on the cell's size."]}], "barriers_of_the_other_hops_that_were_found,_in_r²SCAN_at_the_lower_cutoff_eV": [0.9, 0.94, 1.15, 1.17, 1.45, 2.4], "notes": ["r²SCAN's search also met a minimum 0.32 eV under the start, with the defect 3.7 Å away and 10 of the atoms moved by over 0.5 Å."]}], "note_on_the_runs": "A run of rough relaxations has up to four, with the time of all and the steps of the longest.", "run_times": ["rough r²SCAN relaxations of a search, in our DFT code, 6 runs (169 atoms): 302 to 1,382 s each on 4 vCPUs (Intel Xeon).", "rough r²SCAN bands, with their saddles and descents, in our DFT code, 26 runs (169 atoms): 423 to 7,374 s each on 4 vCPUs (AMD EPYC, Intel Xeon).", "r²SCAN saddle search and single point, in our DFT code, 2 runs (169 atoms): 250 to 434 s each on 8 vCPUs (AMD EPYC, Intel Xeon).", "single points in HSE06, DD-PBE0, HISS, with the search for lower states, in our DFT code, 4 runs (169 atoms): 41 to 52 s each on one H100.", "HSE06 saddle search and single point, in our DFT code, 2 runs (169 atoms): 29 to 32 s each on one H100.", "r²SCAN relaxation and single point, in our DFT code, 2 runs (169 atoms): 248 to 370 s each on 8 vCPUs (AMD EPYC, Intel Xeon).", "HSE06 relaxation and single point, in our DFT code, 2 runs (169 atoms): 23 to 24 s each on one H100.", "the whole cell's rough r²SCAN force constants, by finite differences, in our DFT code, 4 runs (169 atoms): 210 to 233 s each on one H100.", "single point with r²SCAN, then the RPA, in our DFT code, 2 runs (169 atoms): 98 s each on one H100.", "single points in r²SCAN, HSE06, DD-PBE0, HISS, with the search for lower states, in our DFT code, 2 runs (169 atoms): 41 to 54 s each on one H100."]}